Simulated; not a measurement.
{"formula": "Ti4Mn3Ga", "space_group": "P4/mmm", "property": "magnetic ground state among collinear orders", "method": {"name": "r²SCAN", "program": "dft", "known_error": "On metals of V to Ni other than oxides and halides in our tests, it told rightly whether a magnet has a net moment or is an antiferromagnet in 82 of 96, made strong magnets' net moments 14% too large on average, and gave moments to 13 of 22 that have no magnetic order. Its competing phases and elements may have used any of our builds. Put on one zero, their energies agreed within 0.13 meV per atom in nine of ten, but about one magnetic run in fifty ended in another state."}, "notes": ["The moments are spins alone, and a site's is that within a sphere whose radius is about 0.4 of its atom's shortest bond.", "A label such as Ti1 counts that element's sites, in the structure's order.", "Moments that are too large can reverse the polarisation's sign, as they do in iron.", "In our tests r²SCAN made most magnetic metals' net moments too large, a few by over half. A weak moment can be several times too large, and even a large one may not be real."], "caution": "Some of these results are doubtful; see the notes after them.", "structure": {"cell": {"a": 3.045, "c": 12.17}, "sites": [["Ti", "2g", 0, 0, 0.1321], ["Ti", "2g", 0, 0, 0.3631], ["Mn", "1c", 0.5, 0.5, 0], ["Mn", "2h", 0.5, 0.5, 0.2518], ["Ga", "1d", 0.5, 0.5, 0.5]], "relaxed_in": "r²SCAN", "starting_structure": "a guess, made by putting other elements into another crystal's structure, and relaxing or resizing it with learned potentials"}, "values": {"magnetic_order": "ferrimagnetic", "kind_of_order_is_decided_in_this_method": false, "net_moment_μB_per_formula_unit": 1.55, "magnetisation_T": 0.16, "site_moments_μB": {"Ti1": -0.63, "Ti2": -0.22, "Mn1": 2.9, "Mn2": 0.54}, "spin_polarisation_at_fermi_level_percent": -51, "list_of_orders": [{"order": "parallel spins on Mn1 with Ti1 opposed", "energy_meV_per_magnetic_atom": 0}, {"order": "spins opposed in none of the Mn1–Mn1 pairs at 3.04 Å and all at 12.17 Å", "energy_meV_per_magnetic_atom": 3.5}, {"order": "spins opposed in 1/4 of the Mn1–Mn1 pairs at 3.04 Å and none at 12.17 Å", "energy_meV_per_magnetic_atom": 38}, {"order": "spins opposed in half of the Mn1–Mn1 pairs at 3.04 Å and all at 12.17 Å", "energy_meV_per_magnetic_atom": 74}, {"order": "spins opposed in all of the Mn1–Mn1 pairs at 3.04 Å and none at 12.17 Å", "energy_meV_per_magnetic_atom": 119}]}, "ground_state": {"method": "r²SCAN", "program": "dft", "energy_above_hull_meV_per_atom": 7}, "notes_on_the_results": {"notes": ["By their coarse meshes of k-points, the list's energies can be several meV off.", "The polarisation is averaged over about 0.1 eV, and is negative since it favours the minority spin.", "The magnetic order is undecided, since the lowest states are too close to rank with confidence. One of them has opposed spins and no net moment, and the values are for another.", "This is the lowest state found from 21 collinear starts. The list's distances and energies, per Mn, are from rougher runs with fewer k-points, on the structure relaxed from parallel spins. With the full k-points, and relaxed only where that promised a gain, the best other state whose large spins aren't parallel lies 2.7 meV per Mn higher. The list leaves out further states, from +74 up."]}}